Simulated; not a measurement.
{"reaction": "MoO2I2 + CH3CH(CH3)OH → MoO2(CH3CH(CH3)O)I + HI", "what": "Protolysis in the gas: the CH3CH(CH3)O of CH3CH(CH3)OH takes the place of I on Mo, and that leaves with its H.", "abbreviations": {"CH3CH(CH3)O": "isopropoxide"}, "about": "One reaction of two uncharged molecules in the gas. The first is a precursor for atomic layer or chemical vapour deposition, a fragment of one or the product of its earlier exchanges, and the other a co-reactant, etchant, by-product or radical that it may meet. Such reactions run where doses overlap, and are only analogues of those on a surface. The reaction was listed by rule, so the same pair may react faster in another way, and its molecules may never have been made. Each is taken as a monomer, though some, such as BH3 and many of Al's, dimerise. Formulas show which atoms are joined, and no multiple bonds.", "method": {"program": "PySCF 2.15.1, in Gaussian basis sets with density fitting. Elements beyond Kr have scalar-relativistic core potentials, and lighter ones no relativity.", "search": "The learned potential OrbMol-v2 searched each molecule's shapes, conformers and spins. It sought the path from random guesses with the bonds half made, and by drawing the free molecules together, and followed each saddle down on both sides. Isomers of one complex are taken to interconvert freely.", "structures": "The lowest few forms of each molecule and the lowest path's saddles were relaxed in ωB97X-D3(BJ), in def2-TZVP with def2-SVP on C and H. So were that path's intermediates, and the reactants' complex and the deepest one where the potential binds them by over 34 kJ/mol, in one whole spin. That functional also gave the harmonic vibrations (by finite differences), the dipoles, the Mayer bond orders and the Hirshfeld charges, whose free atoms are spherical, spin-restricted Hartree–Fock ones.", "energies": "Single points on those structures in def2-TZVPD, with no counterpoise correction. ωB97M-V is the main method, and each molecule has the spin that is lowest in it. Open shells are unrestricted, and so is a singlet saddle, pair's complex or molecule with a partly filled d shell, where ωB97X-D3(BJ) finds that lower. Those states were tested for stability only in that functional, from which the others start. The d⁰ molecules of Cr, Ru and Os were tested too, unless a doubt says otherwise, but are taken as open shells only where all four functionals prefer that by 8 kJ/mol or more, since exact exchange favours it. Other singlet molecules are restricted and untested. r²SCAN has no exact exchange, and usually puts barriers too low. Spin–orbit coupling is left out, but for the levels of free O, OH and halogen atoms, which are from separate first-order PBE0 runs in our DFT code.", "CCSD(T)": "On restricted Hartree–Fock orbitals with a frozen core, in def2-TZVPP, plus MP2's change on going to def2-QZVPP. It isn't extrapolated to a complete basis. Transition metals' outer s and p shells, and the d shells of Ga to Br and In to I, are correlated in these valence bases with no counterpoise correction, which overbinds their saddles and complexes (by up to 26 kJ/mol, or 39%, in a few tests in MP2).", "thermal_terms": "Ideal gases at 1 bar, of rigid rotors with unscaled harmonic vibrations, each in one conformer. The entropy of modes under about 100 cm⁻¹ is damped by Grimme's formula. All the methods share these terms.", "rates": "Transition-state theory from the free reactants over each saddle, with Eckart's tunnelling. That is in series with their meeting, as hard spheres 5 Å across, and with the products' parting, by detailed balance with such a meeting (or for a single product, with its falling apart at kT/h). They're forward rates, in the limit of high pressure, with any complex in a steady state. An error of 10 kJ/mol changes one eightfold at 300 °C. The shared entropies' error can be tenfold too, and isn't in the spread."}, "known_errors": ["Against measurements on small molecules, ωB97M-V missed three of our five marks. Its reaction enthalpies are off by 7 kJ/mol on average (8%) in 27 cases with no transition metal, which passed, and by 20 (24%) in 14 with one, which missed. Its 16 rates of abstraction are off threefold on average, which passed. Its 12 other rates are off twentyfold, and their changes between like cases by 106%, which missed. The worst are its only two of transition metals: Ti(NMe2)4 with NH3 is ten million times too slow, for no known reason, and Fe(CO)4 with H2, which changes spin, 20,000 times too fast. Its 20 activation energies are off by 7 kJ/mol (42%), which missed. In that order CCSD(T), which lacks that Ti case, is off by 6%, 16%, elevenfold, eightfold and 21%. Four more cases have no calculated rate. Nearly all the rates are of silanes and germanes, and none is of Mo, W, Ru, Rh or Ir, nor of an exchange between centres, a silylation, an addition to an oxo or a transfer of O.", "In 47 random cases with a rate, most of them small, a separate search from other random starts gave one over ten times higher in 1 (2%), by 300,000 times, and over ten times lower in 2.", "DFT refines only the potential's lowest saddle for a stage, unless that fails. "], "molecules": {"MoO2I2": {"spin": "singlet", "reacting_bonds": ["Mo–I 2.57 Å, order 1.12"], "charges_e": ["Mo +0.75"], "dipole_D": 1.74, "symmetry_number": 2}, "CH3CH(CH3)OH": {"spin": "singlet", "reacting_bonds": ["H–O 0.96 Å, order 0.98"], "dipole_D": 1.7, "symmetry_number": 1}, "MoO2(CH3CH(CH3)O)I": {"spin": "singlet", "reacting_bonds": ["Mo–O 1.84 Å, order 0.97"], "charges_e": ["Mo +0.86"], "dipole_D": 4.06, "symmetry_number": 1}, "HI": {"spin": "singlet", "reacting_bonds": ["H–I 1.61 Å, order 0.99"], "dipole_D": 0.51, "symmetry_number": 1}}, "reaction_enthalpy_at_298_K_kJ_mol": {"ωB97M-V": -8.0, "PW6B95-D3(BJ)": 1.7, "PBE0-D3(BJ)": 2.5, "r²SCAN-D4": -5.5, "CCSD(T)": 2.9, "range": "10.9 kJ/mol, of values near zero", "signs": "differ"}, "of_which_zero_point_kJ_mol": -12.4, "reaction_entropy_at_298_K_J_mol_K": -26.8, "ωB97M-V_reaction_free_energy_at_1_bar_kJ_mol": {"100 °C": 2.5, "200 °C": 5.7, "300 °C": 9.0, "400 °C": 12.3}, "paths": [{"whole_spin": "singlet", "tries": 160, "path": "The lowest found. A lower one may exist.", "stages": [{"saddle_between": "the reactants' complex and the products' complex, by descents in DFT", "imaginary_mode_cm-1": "783i", "enthalpy_over_the_free_reactants_at_298_K_kJ_mol": {"ωB97M-V": 29.2, "PW6B95-D3(BJ)": 33.8, "PBE0-D3(BJ)": 26.0, "r²SCAN-D4": 18.8, "range": "15.0 kJ/mol, 56% of their mean size", "signs": "agree"}, "of_which_zero_point_kJ_mol": -13.0, "entropy_at_298_K_J_mol_K": -180.2, "parting": ["Mo–I 3.25 Å, order 0.38", "H–O 1.35 Å, order 0.25"], "forming": ["Mo–O 1.95 Å, order 0.67", "H–I 1.77 Å, order 0.69"], "charge_on_the_first_reactants_atoms_e": -0.08, "structure_Å": "Mo 0.00 0.00 0.00; I -1.28 1.75 1.42; I -1.68 -2.19 1.71; O 0.65 0.94 -1.20; O 1.30 -0.60 0.83; C 0.87 -2.38 -2.33; H 1.11 -2.93 -3.25; H 1.06 -3.05 -1.47; H 1.55 -1.52 -2.26; C -0.58 -1.93 -2.35; H -1.24 -2.81 -2.43; C -0.90 -0.94 -3.46; H -0.72 -1.41 -4.44; H -1.96 -0.63 -3.41; H -0.27 -0.04 -3.38; O -0.93 -1.34 -1.07; H -1.42 -2.04 -0.03"}], "lowest_complexes_found": [{"what": "the reactants' complex", "enthalpy_over_the_free_reactants_at_298_K_kJ_mol": {"ωB97M-V": -53.0, "PW6B95-D3(BJ)": -45.8, "PBE0-D3(BJ)": -45.3, "r²SCAN-D4": -42.8, "range": "10.2 kJ/mol, 22% of their mean size", "signs": "agree"}, "entropy_at_298_K_J_mol_K": -172.1, "parting": ["Mo–I 2.65 Å, order 0.99", "H–O 0.97 Å, order 0.93"], "forming": ["Mo–O 2.35 Å, order 0.23", "H–I 2.76 Å, order 0.03"], "charge_on_the_first_reactants_atoms_e": -0.15}]}], "rates": {"°C": [100, 200, 300, 400], "log10_rate_constant_cm3_per_molecule_and_s": {"ωB97M-V": [-19.9, -19.0, -18.4, -18.0], "PW6B95-D3(BJ)": [-20.5, -19.5, -18.8, -18.3], "PBE0-D3(BJ)": [-19.4, -18.7, -18.1, -17.7], "r²SCAN-D4": [-18.4, -17.9, -17.5, -17.2], "range": [2.1, 1.6, 1.3, 1.1]}, "ωB97M-V_log10_chance_per_collision": [-10.4, -9.5, -9.0, -8.6], "ωB97M-V_limited_at_300_°C_by": "a saddle", "ωB97M-V_tunnelling_factor_at_the_highest_saddle": [1.5, 1.3, 1.2, 1.1]}, "run_times": ["search over shapes, conformers and spins, with the learned potential OrbMol-v2, 4 runs (2 to 15 atoms): 7 to 63 s each on 4 vCPUs (AMD EPYC, Intel Xeon).", "ωB97X-D3(BJ) relaxations and vibrations, and single points in four functionals, in PySCF, 2 runs (5 to 15 atoms): 438 to 1,578 s each on 8 vCPUs (AMD EPYC).", "ωB97X-D3(BJ) relaxations and vibrations, and single points in four functionals, in PySCF, 2 runs (2 to 12 atoms): 11 to 201 s each on 4 vCPUs (AMD EPYC).", "search for a reaction's path, with the learned potential OrbMol-v2, 2 runs (17 atoms): 436 to 636 s each on 16 vCPUs (AMD EPYC).", "ωB97X-D3(BJ) saddle search and vibrations, and single points in four functionals, in PySCF (17 atoms): 4,823 s on 16 vCPUs (AMD EPYC).", "ωB97X-D3(BJ) relaxation of a complex, its vibrations, and single points in four functionals, in PySCF (17 atoms): 1,040 s on 16 vCPUs (AMD EPYC).", "CCSD(T) in a triple-zeta basis, and MP2 in that and a quadruple-zeta one, in PySCF, 2 runs (5 to 12 atoms): 253 to 1,362 s each on 8 vCPUs (AMD EPYC, Intel Xeon).", "CCSD(T) in a triple-zeta basis, and MP2 in that and a quadruple-zeta one, in PySCF (15 atoms): 5,916 s on 32 vCPUs (AMD EPYC).", "CCSD(T) in a triple-zeta basis, and MP2 in that and a quadruple-zeta one, in PySCF (2 atoms): 5 s on 4 vCPUs (AMD EPYC)."]}